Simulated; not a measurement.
{"what": "One Ar atom of 50 eV hits a monolayer of MoS₂, along the normal, as an ion from a plasma would", "aimed_at": "a point 0.1 Å from the highest atom, which is S", "series": "Other records change one of the energy, the projectile, the angle, the aim and the surface.", "method": "Born–Oppenheimer dynamics on r²SCAN forces from plane-wave PAW DFT in VASP, at a cutoff of 400 eV, with the PAW files S_GW, Mo_sv_GW and Ar_GW, the Γ point, Gaussian smearing of 0.08 eV and no dipole correction. Our script moved the atoms by velocity Verlet, with a varying time step. The slab was relaxed in r²SCAN, to forces of 0.01 eV/Å, and starts at rest, with no thermal or zero-point motion. The Ar arrives as a neutral atom with 50 eV far from the surface, and stands for an ion that has been neutralised on its way in. Atoms over 7.1 Å to the side of the first contact have a weak friction, which takes up what would have spread sideways, unless the projectile has touched them or they're off their sites. Spin-polarised states are tried as atoms come loose. They're also tried every 70 steps while a bond is broken. If a trial's state is lower, and the atom or group that gains the moment is loose, that gets the difference back as motion, having been pulled back by too high a state. Otherwise the difference is lost. Whatever comes clear of the slab is taken out of the cell, and its energy is corrected for the rest of its way by calculating it and the slab apart. The run ends 60 fs after the last atom had 1 eV or was on its way out, or at a limit of time or steps. It goes on for up to 510 fs after the hardest collision while a halogen, or a projectile heavier than He, is driven in and most of the energy is potential, since it may then rebound. If a bond has changed, or the slab has gained or lost an atom, it's then relaxed with its back held, which is a sudden quench.", "surface": "The sheet has the bulk crystal's lattice, and hangs free. For this impact it was repeated sideways, to 2.25 times the area. The cell is Mo₃₆S₇₂, over 314 Å², and 3.1 Å thick.", "known_errors": "This is one trajectory, and no yield or mean. The first collision changes smoothly with the aim and the energy, but what leaves and what damage stays can change wholly with a shift of a few tenths of an Å, as a real surface's vibrations would bring. The surface is undamaged, where one under a plasma is soon disordered. The electrons stay in their ground state, so an ion's neutralisation energy and any heating of the electrons are left out. Along the part of its path that lies no more than 1 Å outside the slab, Lindhard and Scharff's formula puts the projectile's loss to them at 0.1 eV (under 1% of its energy), which is only a rough guide for so slow an atom. The usual cells' sizes and frictions were tested with the learned potential NEP89 and a ZBL repulsion, on 780 impacts of Ar at 25 to 75 eV on 13 surfaces, against cells of about 800 to 1,500 atoms, which for the amorphous ones were wider but no deeper. The projectile's fate was the same in 97%, and the energy that it kept differed by a mean 0.4% of the impact's. Where either cell lost an atom off its top, both lost as many in about 70%. The counts of broken bonds differed by 28% of their mean. The sheet has no substrate, which would stiffen it, and could catch or send back what passes through. This sort of impact hasn't been checked against measurements.", "depths": "Depths count down from the host's top, which is the highest atom of its own elements in the slab at rest, outside any loose molecule, and are negative above that. Bonds are judged by distance.", "first_atoms_near_the_line_of_flight_in_r²SCAN": [{"atom": "S", "depth_Å": 0.0, "off_the_line_by_Å": 0.1, "bonded_to": "3 Mo", "its_shortest_bond_Å": 2.4, "Bader_charge_e": -0.65}, {"atom": "Mo", "depth_Å": 1.56, "off_the_line_by_Å": 1.73, "bonded_to": "6 S", "its_shortest_bond_Å": 2.4, "Bader_charge_e": 1.29}, {"atom": "Mo", "depth_Å": 1.56, "off_the_line_by_Å": 1.87, "bonded_to": "6 S", "its_shortest_bond_Å": 2.4, "Bader_charge_e": 1.29}, {"atom": "Mo", "depth_Å": 1.56, "off_the_line_by_Å": 1.9, "bonded_to": "6 S", "its_shortest_bond_Å": 2.4, "Bader_charge_e": 1.29}], "the_hardest_collision": {"about": "The step with the greatest force on the projectile, before anything had left. Its potential energy counts from the slab at rest and the projectile far away, and is a single point in each method on r²SCAN's structures.", "fs": 19.2, "depth_Å": -1.09, "nearest_atom": "S", "distance_Å": 1.35, "r²SCAN_force_eV_per_Å": 74.3, "the_projectile's_kinetic_energy_eV": 14.97, "potential_energy_eV": {"r²SCAN": 23.5, "r²SCAN+rVV10": 23.33, "PBEsol": 22.68, "RPBE": 24.02}, "the_methods'_spread": "1.34 eV, which is 3% of the impact's energy"}, "afterwards": {"about": "The slab was relaxed in r²SCAN to forces of 0.02 eV/Å, which can leave a few tenths of an eV of strain. The lasting energy is that of this slab, and of each atom or group that was taken out, relaxed and at rest, over the untouched slab's and the free projectile's. The other methods' are single points on r²SCAN's structures. One k-point couples the damage to its periodic images, so each method's value includes +0.01 eV, by which a shifted 2×2 mesh changes r²SCAN's on the same structures. Places are given less the layer's own drift and ripples.", "lasting_energy_eV (negative is downhill)": {"r²SCAN": 5.81, "r²SCAN+rVV10": 6.04, "PBEsol": 6.39, "RPBE": 5.09}, "methods_on_its_sign": "they agree", "starting_places_with_no_like_atom_within_1_Å": "1 S", "the_furthest_moves_of_over_1_Å": ["S from -0.09 -0.03 0.00 to -0.09 -0.03 -3.18"]}, "starting_structure": {"about": "36 atoms at and beneath the first contact, relaxed in r²SCAN. All places are in Cartesian Å, with x and y from the aim, and z from the host's top. The line of flight crosses x = y = 0 at z = 0.00.", "cell": [[-19.039, 0.0, 0.0], [-9.52, -16.488, 0.0], [0.0, 0.0, 17.1]], "r²SCAN_gap_on_these_k-points_eV": 1.78, "atoms": ["S -0.09 -0.03 0.00", "S 3.08 -0.03 0.00", "S 1.49 2.71 0.00", "S 1.49 -2.78 0.00", "S -1.68 2.71 0.00", "S -1.68 -2.78 0.00", "S -3.27 -0.03 0.00", "S 4.67 2.71 0.00", "S 4.67 -2.78 0.00", "S -0.09 5.46 0.00", "S -0.09 -5.53 0.00", "S -4.85 2.71 0.00", "S -4.85 -2.78 0.00", "S 6.25 -0.03 0.00", "S 3.08 5.46 0.00", "Mo 1.49 0.88 -1.56", "Mo -0.09 -1.87 -1.56", "Mo -1.68 0.88 -1.56", "Mo 3.08 -1.87 -1.56", "Mo -0.09 3.63 -1.56", "Mo -3.27 -1.87 -1.56", "Mo 4.67 0.88 -1.56", "Mo 3.08 3.63 -1.56", "Mo 1.49 -4.61 -1.56", "Mo -3.27 3.63 -1.56", "Mo -1.68 -4.61 -1.56", "Mo -4.85 0.88 -1.56", "S -0.09 -0.03 -3.11", "S 3.08 -0.03 -3.11", "S 1.49 2.71 -3.11", "S 1.49 -2.78 -3.11", "S -1.68 2.71 -3.11", "S -1.68 -2.78 -3.11", "S -3.27 -0.03 -3.11", "S 4.67 2.71 -3.11", "S 4.67 -2.78 -3.11"]}, "run_times": ["r²SCAN relaxation in VASP (108 atoms): 1,553 s on 32 vCPUs (AMD EPYC).", "single points of a free atom or molecule in VASP, in several spin states (r²SCAN), 2 runs (1 atoms): 32 to 58 s each on 16 vCPUs (AMD EPYC, Intel Xeon).", "a leg of a r²SCAN trajectory in VASP, 5 runs (109 atoms): 4,988 to 7,750 s each on 32 vCPUs (AMD EPYC).", "single points in VASP (r²SCAN, r²SCAN+rVV10, PBEsol, RPBE), 3 runs (107 to 109 atoms): 798 to 1,070 s each on 32 vCPUs (AMD EPYC, Intel Xeon).", "single points of a free atom or molecule in VASP, in several spin states (r²SCAN, r²SCAN+rVV10, PBEsol, RPBE), 2 runs (1 atoms): 54 to 68 s each on 16 vCPUs (AMD EPYC).", "r²SCAN relaxation in VASP, after an impact (107 atoms): 5,282 s on 32 vCPUs (AMD EPYC).", "single point in VASP (r²SCAN), 2 runs (107 to 108 atoms): 1,262 to 1,267 s each on 32 vCPUs (AMD EPYC).", "r²SCAN single point in VASP, with Bader's charges by critic2 (108 atoms): 309 s on 32 vCPUs (AMD EPYC)."]}